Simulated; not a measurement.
{"solid": "Pd7P3", "about": "A crystal that was calculated as a possible film or rival in conductors' atomic layer deposition. It may be unstable, or no solid at these temperatures. It was relaxed from a database's structure, with no shaking. No other forms were searched, so this needn't be the lowest or the usual one.", "method": "Plane-wave PAW DFT, with no Hubbard U or spin–orbit coupling. rev-vdW-DF2 made the structures, and the other functionals are single points on those. Each energy had a search for lower electronic states, and is extrapolated to no smearing. optB88-vdW is close kin to rev-vdW-DF2, so their agreement shows little, and RPBE has no dispersion, which leaves layered and molecular crystals strained or unbound. Every functional's thermal terms come from rev-vdW-DF2's harmonic phonons (by phonopy), at a fixed volume, with no electronic, magnetic or configurational entropy. Melting, sublimation and other changes of phase are ignored.", "lab_check": "This sort of solid hasn't been checked against measurements here.", "formation_in_eV_an_atom": {"from": "solid Pd and black phosphorus", "static_energy": {"rev-vdW-DF2": -0.461, "r²SCAN+rVV10": -0.505, "optB88-vdW": -0.421, "RPBE": -0.476}, "agreement_on_that": "The methods agree on the sign, and range over 0.08 eV an atom, or 18% of their mean.", "enthalpy_at_298_K": {"rev-vdW-DF2": -0.462, "r²SCAN+rVV10": -0.506, "optB88-vdW": -0.422, "RPBE": -0.477}, "free_energy_at_200_°C": {"rev-vdW-DF2": -0.48, "r²SCAN+rVV10": -0.525, "optB88-vdW": -0.44, "RPBE": -0.496}, "free_energy_at_300_°C": {"rev-vdW-DF2": -0.484, "r²SCAN+rVV10": -0.528, "optB88-vdW": -0.444, "RPBE": -0.499}, "free_energy_at_400_°C": {"rev-vdW-DF2": -0.488, "r²SCAN+rVV10": -0.532, "optB88-vdW": -0.448, "RPBE": -0.503}}, "in_rev-vdW-DF2": {"space_group": "R-3 (148)", "begun_in": "R3", "volume_in_Å³_an_atom": 14.84, "shortest_distances_in_Å": {"Pd–Pd": 2.761, "P–Pd": 2.307}, "structure": {"cell": {"a_Å": 7.332, "b_Å": 7.332, "c_Å": 7.332, "alpha": 110.044, "beta": 110.044, "gamma": 110.044}, "fractional_positions": "P 0.8727 0.6987 0.4968; P 0.4968 0.8727 0.6987; P 0.6987 0.4968 0.8727; P 0.2514 0.4533 0.0774; P 0.0774 0.2514 0.4533; P 0.4533 0.0774 0.2514; Pd 0.8201 0.2495 0.8958; Pd 0.8958 0.8201 0.2495; Pd 0.2495 0.8958 0.8201; Pd 0.0543 0.1300 0.7006; Pd 0.7006 0.0543 0.1300; Pd 0.1300 0.7006 0.0543; Pd 0.5679 0.8344 0.3897; Pd 0.3897 0.5679 0.8344; Pd 0.8344 0.3897 0.5679; Pd 0.5604 0.3822 0.1157; Pd 0.1157 0.5604 0.3822; Pd 0.3822 0.1157 0.5604; Pd 0.7771 0.7771 0.7771; Pd 0.1730 0.1730 0.1730"}, "phonons": {"atoms_in_the_supercell": 40, "highest_in_cm⁻¹_with_no_LO–TO_splitting": 396, "zero_point_energy_in_eV_an_atom": 0.031, "entropy_at_298_K_in_J/K_a_mole_of_formula_units": 360.6}}, "doubts": ["All four functionals make solid Pd a weak ferromagnet, which the real metal isn't. The energies of formation count from that state."], "run_times": ["rev-vdW-DF2 relaxation of a crystal (20 atoms): 51 s on 16 vCPUs (AMD EPYC).", "rev-vdW-DF2 single point, with a search for lower electronic states (20 atoms): 87 s on 16 vCPUs (Intel Xeon).", "r²SCAN+rVV10 single point, with a search for lower electronic states (20 atoms): 152 s on 16 vCPUs (AMD EPYC).", "optB88-vdW single point, with a search for lower electronic states (20 atoms): 79 s on 16 vCPUs (AMD EPYC).", "RPBE single point, with a search for lower electronic states (20 atoms): 62 s on 16 vCPUs (Intel Xeon).", "rev-vdW-DF2 forces for phonopy's finite displacements, in the DFT code (40 atoms): 357 s on 16 vCPUs (Intel Xeon)."]}